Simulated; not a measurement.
{"property": "ideal tensile strength", "host": "TiN", "host_structure": "rock-salt", "load": "tension along [1 0 0]", "guest": "Co on 1 of 8 Ti sites", "cell": "Ti7CoN8", "series": ["The ideal strength of rock-salt TiN in tension along [1 0 0], with a guest on 1 of 8 Ti sites", "The ideal strength of rock-salt TiN in tension along [1 0 0], by its share of Co on Ti sites"], "definition": "The crystal is stretched along [1 0 0], which is z, with its atoms and the other five stresses relaxed. The x axis is along [0 1 0]. The guests form an ordered, neutral superlattice, whether or not so much would dissolve. Its planes of guests can set the peak, so a random solution's strength may be quite different. The ideal strength is the first peak of the true stress against the engineering strain, along a path that keeps the cell's periodicity and the symmetry that the load leaves. It is an upper bound for a crystal with no defects, and real ones usually fail far below it.", "method": "r²SCAN, PBEsol and RPBE each relaxed the crystal and followed its own path, in VASP 6.6.1 (a patched build), in a cell of 16 atoms with 729 k-points and Methfessel–Paxton smearing of 0.2 eV. All values are from plane waves to 600 eV and the PAW datasets Ti_sv_GW, Co_sv_GW and N_GW_new. Stresses were corrected for the basis's Pulay stress. An optimiser of ours relaxed whatever the load's symmetry leaves free, until what was left should change the stress by about 1% or 0.02 GPa, though a point, even the peak, can be some 6% high where the crystal is about to give way. The highest point was then nudged, within that symmetry, and relaxed again more tightly. A fall of under 2% or 0.12 GPa isn't counted as a peak. The peak is the highest calculated point, so its strain can be off by half a step, and its stress can be about 2% low. The runs had collinear spin, from a moment on the guest. With no load, the cell was also relaxed from a shake, which found nothing over 0.015 eV lower. The pure host that it's compared with was followed in the same supercell, with only the symmetry of the guest's site, so that it too can give way by a soft phonon that those allow. The pure host's path, on its own usual k-mesh, was tested near its highest stress, and further back if it was unstable there. The test took the phonons by finite displacements (Phonopy), at the 16 wavevectors of a supercell of 32 atoms with 216 k-points, and long waves in every direction from the elastic constants under that stress. It misses instabilities at other wavevectors, and any that has healed by that strain. Wavevectors are in the conventional cell's reciprocal vectors. There is no spin–orbit coupling, zero-point motion or temperature.", "known_errors": "Values of this sort haven't been checked against measurements. In a sample of cases, a finer k-mesh with less smearing moved most peaks by under 1%, but several metals' by up to 7%. Where a curve pauses, the mesh can also decide whether that pause counts as the first peak, and so change the value severalfold. Single points in a second code, our DFT code, on the same structures gave most peak stresses within 2%, and all over 1 GPa within 6%. A metal's first slope is less certain than its peak. In tests of a metal with a guest, the finer mesh moved changes from the pure host of under 20% by up to 2 percentage points, so a smaller change means little.", "peak_stress_GPa": {"r2SCAN": 32.3, "PBEsol": 30.7, "RPBE": 25.9}, "strain_at_the_peak_percent": {"r2SCAN": 15.0, "PBEsol": 12.5, "RPBE": 15.0}, "how_the_path_ends": {"r2SCAN, PBEsol and RPBE": "The stress passes through a smooth peak."}, "earlier_instability": "Whether a distortion that the path forbids sets in earlier wasn't tested. In r²SCAN, in the pure host, the path becomes unstable at about 7.6% strain and 28.1 GPa, which is 83% of its highest stress of 34.1 in its own cell, by a soft phonon at q = (0.5, 0, -0.5). So the guest's cell may not reach its peak either.", "pure_host_peak_stress_on_the_same_k_points_GPa": {"r2SCAN": 34.0, "PBEsol": 35.5, "RPBE": 28.3}, "change_from_the_pure_host_percent": {"PBEsol": -13.7}, "agreement_on_the_change": "The methods agree on the sign. They span 8.7 percentage points, or 95% of their mean size.", "unstrained_crystal": {"space_group": "Fm-3m (225)", "conventional_cell_to_which_the_indices_refer_as_a_mean_over_the_supercell": {"r2SCAN": {"a_ang": 4.226}, "PBEsol": {"a_ang": 4.196}, "RPBE": {"a_ang": 4.268}}, "volume_that_the_guest_adds_good_to_about_1_r2SCAN_ang3": -0.6, "guest_moment_r2SCAN_muB": 2.11, "structure_r2SCAN": {"cell_ang": [[4.226, 4.226, 0.0], [-4.226, 0.0, 4.226], [0.0, -4.226, 4.226]], "atoms_ang": ["N 2.113 2.113 2.113", "Ti 2.113 0.000 2.113", "N 0.000 -2.067 4.226", "Ti 0.000 2.113 2.113", "N -2.067 0.000 4.226", "Ti -2.113 -2.113 4.226", "N 0.000 0.000 6.293", "Ti 2.113 2.113 0.000", "N 0.000 0.000 2.159", "Ti 0.000 -2.113 2.113", "N 2.067 0.000 4.226", "Ti -2.113 0.000 2.113", "N 0.000 2.067 4.226", "Ti 0.000 0.000 4.226", "N -2.113 -2.113 6.339", "Co 0.000 0.000 0.000"]}}, "path_r2SCAN": {"columns": ["strain_percent", "stress_GPa", "energy_meV_per_atom", "volume_change_percent", "strain_along_x_percent", "strain_along_y_percent", "the_Co–N_bond_that_stretches_most_ang", "moment_muB_per_cell"], "rows": ["0.0 | -0.01 | 0.0 | 0.0 | 0.0 | 0.0 | 2.159 | 2.57", "1.0 | 4.69 | 1.4 | 0.6 | -0.2 | -0.2 | 2.185 | 2.57", "2.5 | 10.9 | 8.4 | 1.5 | -0.5 | -0.5 | 2.226 | 2.54", "5.0 | 19.0 | 30.4 | 3.1 | -0.9 | -0.9 | 2.295 | 2.51", "7.5 | 25.0 | 62.4 | 4.8 | -1.3 | -1.3 | 2.365 | 2.47", "10.0 | 29.1 | 101.4 | 6.5 | -1.6 | -1.6 | 2.436 | 2.43", "12.5 | 31.5 | 144.6 | 8.2 | -1.9 | -1.9 | 2.506 | 2.32", "15.0 | 32.3 | 189.7 | 9.9 | -2.3 | -2.3 | 2.576 | 2.14", "17.5 | 32.0 | 235.0 | 11.6 | -2.6 | -2.6 | 2.65 | 1.93", "20.0 | 31.1 | 279.2 | 13.2 | -2.9 | -2.9 | 2.722 | 1.81"]}, "path_PBEsol_strain_percent_and_stress_GPa": "0.0 0.0; 1.0 5.01; 2.5 11.6; 5.0 20.2; 7.5 26.3; 10.0 29.8; 11.2 30.6; 12.5 30.7; 13.1 30.5; 13.8 26.0; 15.0 27.1", "path_RPBE_strain_percent_and_stress_GPa": "0.0 0.01; 1.0 4.06; 2.5 9.35; 5.0 16.3; 7.5 21.3; 10.0 24.3; 12.5 25.8; 15.0 25.9; 17.5 25.1", "at_the_highest_stress_r2SCAN": {"space_group": "I4/mmm (139)", "stresses_xx_yy_zz_yz_xz_xy_GPa_tension_positive": [0.0, 0.0, 32.3, 0.0, 0.0, 0.0], "bonds_in_the_cell_with_their_lengths_unstrained_and_here_ang": ["2 Co–N: 2.16 to 2.58", "12 Ti–N: 2.11 to 2.43", "2 Ti–N: 2.07 to 2.28", "24 Ti–N: 2.11 to 2.07", "4 Ti–N: 2.07 to 2.03", "4 Co–N: 2.16 to 2.10"], "structure": {"cell_ang": [[4.131, 4.131, 0.0], [-4.131, 0.0, 4.86], [0.0, -4.131, 4.86]], "atoms_ang": ["N 2.065 2.065 2.430", "Ti 2.065 0.000 2.430", "N 0.000 -2.030 4.860", "Ti 0.000 2.065 2.430", "N -2.030 0.000 4.860", "Ti -2.065 -2.065 4.860", "N 0.000 0.000 7.143", "Ti 2.065 2.065 0.000", "N 0.000 0.000 2.576", "Ti 0.000 -2.065 2.430", "N 2.030 0.000 4.860", "Ti -2.065 0.000 2.430", "N 0.000 2.030 4.860", "Ti 0.000 0.000 4.860", "N -2.065 -2.065 7.290", "Co 0.000 0.000 0.000"]}}, "run_times": ["r²SCAN relaxation of the crystal, in VASP, 2 runs (2 atoms): 29 to 165 s each on 16 vCPUs (AMD EPYC).", "r²SCAN relaxations of the crystal with its guest, in VASP (16 atoms): 4,658 s on 32 vCPUs (AMD EPYC).", "r²SCAN relaxations along the path, in VASP, 10 runs (16 atoms): 751 to 2,646 s each on 32 vCPUs (AMD EPYC, Intel Xeon).", "r²SCAN relaxations along the path, in VASP (2 atoms): 440 s on 16 vCPUs (AMD EPYC).", "r²SCAN phonons and stiffness of the unstrained crystal, in VASP (32 atoms): 1,745 s on 32 vCPUs (AMD EPYC).", "r²SCAN phonons and stiffness of the strained crystal, in VASP, 3 runs (32 atoms): 2,077 to 3,383 s each on 32 vCPUs (AMD EPYC, Intel Xeon).", "r²SCAN relaxation of the crystal, in VASP (16 atoms): 122 s on 32 vCPUs (AMD EPYC).", "PBEsol relaxation of the crystal, in VASP, 2 runs (16 atoms): 198 to 718 s each on 32 vCPUs (AMD EPYC).", "PBEsol relaxations along the path, in VASP, 8 runs (16 atoms): 1,210 to 2,600 s each on 32 vCPUs (AMD EPYC, Intel Xeon).", "RPBE relaxation of the crystal, in VASP, 2 runs (16 atoms): 113 to 1,010 s each on 32 vCPUs (AMD EPYC).", "RPBE relaxations along the path, in VASP, 7 runs (16 atoms): 800 to 1,544 s each on 32 vCPUs (AMD EPYC, Intel Xeon)."]}